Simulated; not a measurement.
{"formula": "SrDySi4N7", "space_group": "P6_3mc", "property": "effective masses", "method": {"name": "r²SCAN without spin–orbit coupling or phonons, as the bare bands' conductivity masses, averaged over each edge's carriers at 300 K", "program": "Our DFT code and BoltzTraP2 26.3.1", "known_error": "We have no test with 4f electrons in the core, and in our tests against HSE06 with spin–orbit coupling, r²SCAN's mean masses were 8% off for the electrons of 12 semiconductors and 13% off for the holes of nine, which were mostly too light."}, "notes": ["A carrier's mass is the harmonic mean over directions.", "The distance to the next band is the least at one k-point, among the states within 0.1 eV of the edge.", "Real 4f levels, which are left out, can lie within the gap, and then take the place of a band edge.", "The remaining notes are on the crystal's structure and ground state.", "Dy is calculated as trivalent, with its 4f electrons held in the core, so their moment and levels are left out. Its PAW file is pslibrary's, regenerated with an added f projector that was set by agreement with VASP.", "The gap in r²SCAN is usually too narrow, but the 4f levels that are left out, above all Pr's and Tb's, can really lie inside a wide gap, and make the real one narrower still."], "values": {"electron_mass_mₑ": 0.48, "electron_masses_by_direction_mₑ": {"in the ab plane": 0.44, "along c": 0.61}, "electron_density_of_states_mass_mₑ": 0.47, "effective_density_of_conduction_states_at_300_K_per_cm3": 8.2e+18, "conduction_bottom_at": "Γ", "distance_to_the_next_conduction_band_eV": 0.19, "hole_mass_mₑ": 1.9, "hole_masses_by_direction_mₑ": {"in the ab plane": 5.8, "along c": 0.81}, "hole_density_of_states_mass_mₑ": 5.0, "effective_density_of_valence_states_at_300_K_per_cm3": 2.8e+20, "valence_top_at": "M", "distance_to_the_next_valence_band_eV": 0.33}, "structure": {"cell": {"a": 6.018, "c": 9.814}, "sites": [["Sr", "2b", "1/3", "2/3", 0], ["Dy", "2b", "1/3", "2/3", 0.3696], ["Si", "2a", 0, 0, 0.4463], ["Si", "6c", 0.1738, 0.8262, 0.679], ["N", "2a", 0, 0, 0.2556], ["N", "6c", 0.1527, 0.8473, 0.5065], ["N", "6c", 0.4882, 0.5118, 0.7308]], "relaxed_in": "r²SCAN", "starting_structure": "a guess, made by putting other elements into another crystal's structure, and relaxing or resizing it with learned potentials"}, "ground_state": {"method": "r²SCAN", "program": "our DFT code", "energy_above_hull_meV_per_atom": 1, "magnetic_order_without_4f_moments": "none"}, "run_times": {"this_property": ["Our DFT code, r²SCAN single point with band energies, 5 runs (26 atoms, 48 k-points): from 5 s (bands at 24 k-points) to 89 s (bands at 320 k-points) on 16 vCPUs, summing to 2.9 min.", "BoltzTraP2, band interpolation and Boltzmann transport (26 atoms, 5 bands, 334 irreducible k-points): 5 s on 4 vCPUs (Intel Xeon).", "Together these used 47 vCPU-minutes."]}}